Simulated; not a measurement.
{"property": "segregation of a dopant, solute or vacancy to a planar fault", "host": "RuAl", "host_structure": "B2", "fault": "antiphase boundary on (1 1 2), with a shift of 1/2[1 1 -1]", "guest": "Ga on a site of Ru", "series": ["Guests on sites of Ru at the antiphase boundary on (1 1 2), with a shift of 1/2[1 1 -1] in B2 RuAl"], "definition": "A segregation energy is that of the cell with the guest at a site, less that with it at the reference, 11.6 Å from the fault's middle. A negative one means that the fault binds the guest. As the clean fault relaxed, its two sides moved 0.5 Å sideways from the ideal structure's.", "method": "r²SCAN, with plane waves and PAW, in a fixed periodic cell of 160 sites, in which the faults lie 24 Å apart and the guest 8.4 Å from its images. The learned potential PET-MAD, which knows no charge, relaxed 15 starts, with the guest or its neighbours pushed off each site. r²SCAN relaxed every atom, from each ideal site, keeping each start's symmetry. The plane waves faded out smoothly about a cutoff of 450 eV, with Gaussian smearing of 0.2 eV, and energies are taken to zero width. It was relaxed on 3×3×1 k-points, and its energy is on 9×7×2. The DFT code's search for lower electronic states ran on each final structure, on the coarser mesh, and included magnetic ones. PBEsol and RPBE repeated the main sites as single points on r²SCAN's structures, at 360 and 360 eV. The structures were scaled by 0.998 for PBEsol and 1.013 for RPBE, which brings the pure host to that functional's own volume. There is no spin–orbit coupling, and no vibration or temperature. Neighbours are listed out to 3.15 Å, or to 1.22 times the nearest one's distance if that is more.", "known_errors": "These segregation energies haven't been checked against measurements. Wider or longer cells, or denser k-meshes, moved the energies of ten substitutional solutes in nonmagnetic elemental metals by 0.005 eV (5%) on average, and at most by 0.02. Larger cells weren't tried in compounds. A search with three times the starts and no symmetry changed one of 13 cases drawn at random, none of them an interstitial, by over 0.01 eV. That was Ni in TiN, by 0.06, which can leave its site in several directions. A metal's expansion is an estimate, corrected by the finer mesh's stress and a guessed stiffness, and can differ by 0.05 Å from its relaxed structure's.", "segregation_energy_on_the_site_nearest_the_fault's_middle_eV": {"r2SCAN": -0.525, "PBEsol": -0.6, "RPBE": -0.544}, "agreement": "The methods agree on the sign. They span 0.075, or 13% of their mean size.", "sites": [{"height_ang": -0.59, "segregation_energy_eV": {"r2SCAN": -0.525, "PBEsol": -0.6, "RPBE": -0.544}, "r2SCAN": {"without_the_guest": {"neighbours_ang": "2 Ru at 2.499, 1 Al at 2.580, 1 Al at 2.591, 1 Al at 2.643, 2 Al at 2.650, 1 Ru at 2.697, 2 Ru at 2.894, 1 Al at 2.903, 1 Ru at 2.975", "bader_charge_e": -1.26}, "neighbours_ang": "2 Ru at 2.555, 1 Ru at 2.645, 2 Al at 2.649, 2 Al at 2.683, 1 Al at 2.737, 1 Ru at 2.860, 2 Ru at 2.892, 1 Al at 2.964", "move_off_the_site_ang": 0.05, "bader_charge_e": -0.17, "segregation_on_the_coarser_mesh_eV": -0.544}}, {"height_ang": -1.69, "segregation_energy_eV": {"r2SCAN": 0.673, "PBEsol": 0.585, "RPBE": 0.575}, "r2SCAN": {"without_the_guest": {"neighbours_ang": "2 Al at 2.511, 1 Al at 2.589, 1 Al at 2.594, 2 Al at 2.648, 1 Ru at 2.697, 1 Al at 2.722, 1 Al at 2.814, 2 Ru at 2.894, 1 Ru at 3.060, 2 Ru at 3.076", "bader_charge_e": -2.3}, "neighbours_ang": "1 Al at 2.638, 2 Al at 2.675, 1 Ru at 2.675, 2 Al at 2.683, 1 Al at 2.725, 1 Al at 2.739, 1 Ru at 2.777, 2 Ru at 2.903, 2 Ru at 2.940, 1 Al at 3.164", "move_off_the_site_ang": 0.2, "bader_charge_e": -0.46, "segregation_on_the_coarser_mesh_eV": 0.628}}, {"height_ang": -3.02, "segregation_energy_eV": {"r2SCAN": 0.829}, "r2SCAN": {"without_the_guest": {"neighbours_ang": "1 Al at 2.486, 2 Al at 2.516, 1 Al at 2.580, 3 Al at 2.590, 1 Al at 2.602, 1 Ru at 2.975, 2 Ru at 2.997, 1 Ru at 3.002, 2 Ru at 3.076", "bader_charge_e": -2.39}, "neighbours_ang": "2 Al at 2.665, 4 Al at 2.684, 1 Al at 2.690, 1 Al at 2.720, 1 Ru at 2.816, 2 Ru at 2.855, 1 Ru at 2.944, 2 Ru at 3.072", "move_off_the_site_ang": 0.1, "bader_charge_e": -0.56, "segregation_on_the_coarser_mesh_eV": 0.805}}, {"height_ang": -10.35, "segregation_energy_eV": {"r2SCAN": -0.007}, "r2SCAN": {"without_the_guest": {"neighbours_ang": "8 Al at 2.583, 6 Ru at 2.983", "bader_charge_e": -2.12}, "neighbours_ang": "2 Al at 2.693, 4 Al at 2.713, 2 Al at 2.720, 2 Ru at 2.889, 2 Ru at 2.895, 2 Ru at 2.899", "move_off_the_site_ang": 0.01, "bader_charge_e": -0.52, "segregation_on_the_coarser_mesh_eV": -0.002}}, {"height_ang": -11.57, "role": "the reference", "stands_at_eV": 0.0, "r2SCAN": {"without_the_guest": {"neighbours_ang": "8 Al at 2.583, 6 Ru at 2.983", "bader_charge_e": -2.12}, "neighbours_ang": "2 Al at 2.693, 4 Al at 2.712, 2 Al at 2.724, 6 Ru at 2.895", "move_off_the_site_ang": 0.0, "bader_charge_e": -0.52}}], "relaxation_volume_at_the_reference_from_the_cell's_pressure_r2SCAN_ang3": 2.6, "clean_fault_r2SCAN": {"energy_mJ_per_m2": 942, "expansion_along_the_normal_ang": 0.1, "volume_for_each_site_ang3": 13.33}, "perfect_crystal_r2SCAN": {"space_group": "Pm-3m (221)", "unstrained_cell_to_which_the_indices_refer": {"a_ang": 2.983, "b_ang": 2.983, "c_ang": 2.983, "alpha": 90.0, "beta": 90.0, "gamma": 90.0}, "bulk_modulus_at_fixed_shape_and_sites_GPa": 220}, "structures_r2SCAN": {"about": "The atoms are those nearest the guest, in Å from it, with z along the fault's normal.", "cell_ang": [[8.438, 0.0, 0.0], [0.0, 10.334, 0.0], [0.0, -1.344, 24.459]], "at_a_height_of_-0.59_ang": ["Ga 0.000 0.000 0.000", "Ru 2.139 0.484 1.311", "Ru -2.139 0.484 1.311", "Ru 0.000 -1.215 2.349", "Al 0.000 -2.648 -0.045", "Al 0.000 2.650 -0.082", "Al 2.153 -0.921 -1.308", "Al -2.153 -0.921 -1.308", "Al 0.000 0.947 -2.568", "Ru 0.000 -1.640 -2.343", "Ru 2.097 1.664 -1.093", "Ru -2.097 1.664 -1.093", "Al 0.000 1.369 2.629", "Al 2.125 -2.118 1.395", "Al -2.125 -2.118 1.395", "Al 2.111 3.038 1.419", "Al -2.111 3.038 1.419", "Ru 2.113 -3.479 -1.091", "Ru -2.113 -3.479 -1.091", "Ru 4.219 -0.001 -0.027", "Ru 2.110 0.048 -3.666", "Ru -2.110 0.048 -3.666", "Ru 0.000 3.486 -2.417", "Al 2.102 -0.418 3.778", "Al -2.102 -0.418 3.778", "Al 0.000 -3.798 2.606", "Ru 0.000 3.953 2.411"], "at_the_reference": ["Ga 0.000 0.000 0.000", "Al 0.000 2.692 -0.002", "Al 0.000 -2.694 0.000", "Al -2.214 0.907 1.276", "Al -2.214 -0.905 -1.279", "Al 2.214 0.907 1.276", "Al 2.214 -0.905 -1.279", "Al 0.000 0.911 -2.566", "Al 0.000 -0.910 2.568", "Ru 0.000 1.666 2.364", "Ru 0.000 -1.666 -2.366", "Ru -2.048 -1.669 1.184", "Ru 2.048 -1.669 1.184", "Ru -2.048 1.670 -1.185", "Ru 2.048 1.670 -1.185", "Ru 4.219 -0.002 0.001", "Ru -2.112 0.004 3.659", "Ru 2.112 0.004 3.659", "Ru -2.112 -3.450 -1.222", "Ru 2.112 -3.450 -1.222", "Ru 0.000 -3.451 2.441", "Ru 0.000 3.451 -2.441", "Ru -2.113 0.000 -3.662", "Ru -2.113 3.452 1.220", "Ru 2.113 0.000 -3.662", "Ru 2.113 3.452 1.220"]}, "run_times": ["r²SCAN relaxation of the perfect crystal, in the DFT code (2 atoms): 15 s on 8 vCPUs (AMD EPYC).", "a search of a boundary's structures on the learned potential PET-MAD (40 atoms): 31 s on 16 vCPUs (Intel Xeon).", "r²SCAN relaxation of a fault, with single points of it and of the perfect crystal, in the DFT code (40 atoms): 887 s on 16 vCPUs (AMD EPYC).", "a search of a guest's sites and forms on the learned potential PET-MAD (160 atoms): 37 s on 16 vCPUs (Intel Xeon).", "r²SCAN runs of the wide cell without a guest, in the DFT code, 2 runs (160 atoms): 258 to 278 s each on 16 vCPUs (AMD EPYC, Intel Xeon 6975P-C).", "r²SCAN relaxation and single point of a guest at one site, in the DFT code, 5 runs (160 atoms): 1,444 to 2,328 s each on 16 vCPUs (AMD EPYC 9755, Intel Xeon, Intel Xeon 6975P-C).", "PBEsol search for the perfect crystal's volume, in the DFT code (2 atoms): 6 s on 8 vCPUs (AMD EPYC).", "PBEsol single points on r²SCAN's structures, in the DFT code, 3 runs (160 atoms): 654 to 1,328 s each on 16 vCPUs (AMD EPYC 9755, Intel Xeon, Intel Xeon 6975P-C).", "RPBE search for the perfect crystal's volume, in the DFT code (2 atoms): 9 s on 8 vCPUs (AMD EPYC).", "RPBE single points on r²SCAN's structures, in the DFT code, 3 runs (160 atoms): 627 to 889 s each on 16 vCPUs (AMD EPYC 9755, Intel Xeon 6975P-C)."]}